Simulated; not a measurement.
{"series": "Adsorption of the chlorosilanes on Si₀.₅Ge₀.₅(100)-(2×1), with one H on each dimer atom", "what_changes": "the number of Cl", "about": "These values are gathered from the members' own records, and the series may have further members that aren't given here. A pair of members is compared in the methods that have both. The methods disagree on it if two put it in opposite orders, each by more than any stated margin, and it's otherwise too close to tell if one is within that margin. Signs are counted likewise. A percentage is null where the mean size is within the margin. Agreement between methods doesn't show that they're right.", "quantities": [{"quantity": "adsorption energy, in eV", "methods_and_checks": ["Plane-wave PAW DFT, with one adsorbate in a periodic slab's cell. A learned potential proposed the poses, r²SCAN+rVV10 relaxed the best, and the other functionals took its lowest structure, which they relaxed again on metals and left as it was elsewhere, so another form may be lower in them. Each value is for the lowest structure found in which the adsorbate stays whole, counted from the clean slab and the free adsorbate, and is negative for binding. A member that reacted in every start, or in effect in its lowest structure, is missing. Reactions weren't searched for and no barrier was calculated, so a member with no remark on a lower product may be only metastable too. Members can also differ in their cell, as each one's coverage shows, and unlike surfaces in their slab's thickness and in how fully they're ended."], "members": [{"member": "SiH4", "note": "0.8 per nm²; no bond to the surface; its class is unchecked against measurements", "r²SCAN+rVV10": -0.2, "rev-vdW-DF2": -0.2, "RPBE-D3": -0.2, "HSE06-D3": -0.31, "ωB97M-V": -0.28}, {"member": "SiH3Cl", "note": "0.8 per nm²; no bond to the surface; its class is unchecked against measurements", "r²SCAN+rVV10": -0.27, "rev-vdW-DF2": -0.27, "RPBE-D3": -0.26, "HSE06-D3": -0.41, "ωB97M-V": -0.35}, {"member": "SiH2Cl2", "note": "0.8 per nm²; no bond to the surface; its class is unchecked against measurements", "r²SCAN+rVV10": -0.3, "rev-vdW-DF2": -0.3, "RPBE-D3": -0.3, "HSE06-D3": -0.45, "ωB97M-V": -0.38}, {"member": "SiHCl3", "note": "0.8 per nm²; no bond to the surface; its class is unchecked against measurements", "r²SCAN+rVV10": -0.31, "rev-vdW-DF2": -0.31, "RPBE-D3": -0.32, "HSE06-D3": -0.48, "ωB97M-V": -0.4}, {"member": "SiCl4", "note": "0.8 per nm²; no bond to the surface; its class is unchecked against measurements", "r²SCAN+rVV10": -0.32, "rev-vdW-DF2": -0.3, "RPBE-D3": -0.31, "HSE06-D3": -0.49, "ωB97M-V": -0.43}], "agreement": {"margin": 0.05, "all methods": {"on_each_member's_sign": {"agree": 5, "disagree": 0}, "on_each_pair's_order": {"agree": 4, "disagree": 0, "too_close_to_tell": 6}}, "rev-vdW-DF2 against r²SCAN+rVV10": {"on_each_member's_sign": {"agree": 5, "disagree": 0}, "on_each_pair's_order": {"agree": 4, "disagree": 0, "too_close_to_tell": 6}, "mean_difference": 0.004, "mean_absolute_difference_as_percent_of_the_mean_size": 1.4, "mean_absolute_difference_in_changes_between_members_as_percent_of_their_mean_size": 14.3}, "RPBE-D3 against r²SCAN+rVV10": {"on_each_member's_sign": {"agree": 5, "disagree": 0}, "on_each_pair's_order": {"agree": 4, "disagree": 0, "too_close_to_tell": 6}, "mean_difference": 0.002, "mean_absolute_difference_as_percent_of_the_mean_size": 2.1, "mean_absolute_difference_in_changes_between_members_as_percent_of_their_mean_size": 17.9}, "HSE06-D3 against r²SCAN+rVV10": {"on_each_member's_sign": {"agree": 5, "disagree": 0}, "on_each_pair's_order": {"agree": 4, "disagree": 0, "too_close_to_tell": 6}, "mean_difference": -0.148, "mean_absolute_difference_as_percent_of_the_mean_size": 52.9, "mean_absolute_difference_in_changes_between_members_as_percent_of_their_mean_size": 53.6}, "ωB97M-V against r²SCAN+rVV10": {"on_each_member's_sign": {"agree": 5, "disagree": 0}, "on_each_pair's_order": {"agree": 4, "disagree": 0, "too_close_to_tell": 6}, "mean_difference": -0.088, "mean_absolute_difference_as_percent_of_the_mean_size": 31.4, "mean_absolute_difference_in_changes_between_members_as_percent_of_their_mean_size": 25.0}}}]}